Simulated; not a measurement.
{"formula": "ScMn4Pd15", "space_group": "P4/mmm", "property": "magnetic ground state among collinear orders", "method": {"name": "r²SCAN", "program": "dft", "known_error": "On metals of V to Ni other than oxides and halides in our tests, it told rightly whether a magnet has a net moment or is an antiferromagnet in 82 of 96, made strong magnets' net moments 14% too large on average, and gave moments to 13 of 22 that have no magnetic order. Its competing phases and elements may have used any of our builds. Put on one zero, their energies agreed within 0.13 meV per atom in nine of ten, but about one magnetic run in fifty ended in another state."}, "notes": ["The moments are spins alone, and a site's is that within a sphere whose radius is about 0.4 of its atom's shortest bond.", "A label such as Mn1 counts that element's sites, in the structure's order.", "Plain r²SCAN's moments in the antiferromagnetic metals that we tested were about right where the measured ones are large, but 1 to 2 μB too high where those are about 2 μB or less. Plain r²SCAN also gives moments, small or large, to many metals that have no magnetic order."], "caution": "Some of these results are doubtful; see the notes after them.", "values": {"magnetic_order": "antiferromagnetic", "kind_of_order_is_decided_in_this_method": true, "net_moment_μB_per_formula_unit": 0.0, "site_moments_μB": {"Mn1": [4.18, -4.18], "Mn2": [4.18, -4.18], "Pd3": [0.18, -0.18], "Pd4": [0.17, -0.17], "Pd5": [0.09, -0.09], "Pd6": [0.21, -0.21]}, "list_of_orders": [{"order": "the ground state's order (spins opposed in none of the Mn1–Mn2 pairs at 3.87 Å, all of the Mn2–Mn2 pairs at 3.89 Å, none of the Mn1–Mn1 pairs at 3.92 Å, none of the Mn2–Mn2 pairs at 3.92 Å and none of the Mn1–Mn1 pairs at 7.95 Å)", "energy_meV_per_magnetic_atom": -5.3}, {"order": "spins opposed in none of the Mn1–Mn2 pairs at 3.87 Å, all of the Mn2–Mn2 pairs at 3.89 Å, none of the Mn1–Mn1 pairs at 3.92 Å, none of the Mn2–Mn2 pairs at 3.92 Å and all of the Mn1–Mn1 pairs at 7.95 Å", "energy_meV_per_magnetic_atom": -2.3}, {"order": "spins opposed in none of the Mn1–Mn2 pairs at 3.87 Å, none of the Mn2–Mn2 pairs at 3.89 Å, none of the Mn1–Mn1 pairs at 3.92 Å, none of the Mn2–Mn2 pairs at 3.92 Å and all of the Mn1–Mn1 pairs at 7.95 Å", "energy_meV_per_magnetic_atom": -1.9}, {"order": "parallel spins", "energy_meV_per_magnetic_atom": 0}, {"order": "spins opposed in all of the Mn1–Mn2 pairs at 3.87 Å, none of the Mn2–Mn2 pairs at 3.89 Å, none of the Mn1–Mn1 pairs at 3.92 Å, none of the Mn2–Mn2 pairs at 3.92 Å and all of the Mn1–Mn1 pairs at 7.95 Å", "energy_meV_per_magnetic_atom": 9.8}]}, "structure": {"cell": {"a": 3.919, "c": 19.568}, "sites": [["Sc", "1a", 0, 0, 0], ["Mn", "2g", 0, 0, 0.2031], ["Mn", "2g", 0, 0, 0.4007], ["Pd", "1c", 0.5, 0.5, 0], ["Pd", "2e", 0, 0.5, 0.5], ["Pd", "2h", 0.5, 0.5, 0.2023], ["Pd", "2h", 0.5, 0.5, 0.4011], ["Pd", "4i", 0, 0.5, 0.1029], ["Pd", "4i", 0, 0.5, 0.3019]], "relaxed_in": "r²SCAN", "starting_structure": "a guess, made by putting other elements into another crystal's structure, and relaxing or resizing it with learned potentials"}, "ground_state": {"method": "r²SCAN", "program": "dft", "energy_above_hull_meV_per_atom": 5}, "notes_on_the_results": {"notes": ["By their coarse meshes of k-points, the list's energies can be several meV off.", "Spins are parallel out to 3.87 Å, and opposed in all of the Mn2–Mn2 pairs at 3.89 Å and in none of the Mn1–Mn1 pairs at 3.92 Å.", "This is the lowest state found from 27 collinear starts. The list's distances and energies, per Mn, are from rougher runs with fewer k-points, on the structure relaxed from parallel spins. With the full k-points, and relaxed only where that promised a gain, this state lies 6.4 meV per Mn below parallel spins. Relaxing this order promised next to no gain, so its structure is the one to which the parallel start relaxed. The list leaves out further states, from +8.0 up."]}}